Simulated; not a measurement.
{"series": "Interstitials at the 1/2⟨111⟩ edge dislocation in Fe", "what_changes": "the defect", "about": "These values are gathered from the members' own records, and the series may have further members that aren't given here. A pair of members is compared in the methods that have both. The methods disagree on it if two put it in opposite orders, each by more than any stated margin, and it's otherwise too close to tell if one is within that margin. Signs are counted likewise. A percentage is null where the mean size is within the margin. Agreement between methods doesn't show that they're right.", "quantities": [{"quantity": "the binding energy at the best place found, in eV (positive for attraction)", "methods_and_checks": ["Plane-wave PAW DFT, on periodic arrays of dislocations 1 to 4 nm apart. PBEsol relaxed the structures, or RPBE those of Fe, Co and Ni, and the other methods are single points. This kind of calculation narrowly missed its check against measurements. r²SCAN gave 9 of 13 bindings within a factor of 1.5 (median error 18%), while H in Al, N in Fe, O in Ta and Ag in Al were 36 to 70% too weak. Differences between like cases had 13 of 16 signs right, but a median error of 53%, where 50% was allowed. That covers only the hosts Al, Fe, Ni, Cu, Ag, Ta and W."], "members": [{"member": "H", "note": "Its record lists doubts.", "RPBE": 0.31, "r²SCAN": 0.24}, {"member": "B", "note": "Its record lists doubts.", "RPBE": 1.66, "r²SCAN": 1.59}, {"member": "C", "note": "Its record lists doubts.", "RPBE": 0.65, "r²SCAN": 0.6}, {"member": "N", "note": "Its record lists doubts.", "RPBE": 0.56, "r²SCAN": 0.46}, {"member": "O", "note": "Its record lists doubts.", "RPBE": 1.07, "r²SCAN": 0.75}], "agreement": {"margin": 0.03, "r²SCAN against RPBE": {"on_each_member's_sign": {"agree": 5, "disagree": 0}, "on_each_pair's_order": {"agree": 10, "disagree": 0}, "mean_difference": -0.122, "mean_absolute_difference_as_percent_of_the_mean_size": 14.4, "mean_absolute_difference_in_changes_between_members_as_percent_of_their_mean_size": 17.8}}}]}